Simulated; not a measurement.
{"material": "R-3m LiCoO₂(10-14) on F-43m BN(110)", "family": "junctions of semiconductors and insulators", "design": {"substrate": "BN F-43m", "film": "LiCoO2", "fit": 1}, "method": "One abrupt interface between two stoichiometric slabs in vacuum, at 0 K, with the film strained to the substrate. Indices are on the axes of each space group's standard setting. Each crystal was relaxed beforehand in r²SCAN+rVV10 in VASP. The learned potential PET-MAD ranked its faces and endings, and with D3 chose the arrangement, and but for magnetic metals and some other magnets set the film's thinning and inner displacements and each slab's far face, which DFT holds as they are. r²SCAN+rVV10 in our DFT code (PAW, 480 eV, dipole correction) relaxed up to 6 Å on each side of the interface, and the same atoms of each slab alone, for up to three pairs of endings. The values are those of the pair with the highest work of separation less the cost of its two cuts, which is the potential's less what the bare slabs gain in DFT. Band edges are those of the unstrained bulk crystals in HSE06, plus any spin–orbit shift from r²SCAN in VASP, lined up by the atoms' potentials in each slab's middle, and followed to the interface along any field there.", "check_against_measurements": {"summary": "The valence offsets were compared with published measurements on 103 pairs, whatever face was measured, and the conduction offsets on 40, many of them derived from measured gaps. They were 0.91 and 0.93 eV off (root mean square). Half of the valence offsets were within 0.38 eV, but 19 missed by over 1 eV, and the worst by 3.9 eV. Sorted afterwards, those with a face that is said to be made neutral by a partly filled plane, or with a warning of a field, did no better than predicting no change, and those with a gap of over 6 eV were about 1.2 eV off. The work and the dipole are unchecked. About a fifth of the library was added after this comparison: most of its magnets, ordered alloys and semimetals, every crystal of over 24 atoms, and those with Pr, Nd or a noble gas.", "properties": {"valence offset": {"bar": "missed, with a mean error in a change of 0.92 eV, against a bar of 0.35 and 1.76 for predicting no change", "least_change_taken_as_resolved": "0.95 eV"}, "conduction offset": {"bar": "missed, with a mean error in a change of 0.70 eV, against a bar of 0.35 and 1.42 for predicting no change", "least_change_taken_as_resolved": "0.95 eV"}}}, "known_limit": "Our DFT code often warns that a k-mesh, which is shifted off Γ, lacks the crystal's symmetry. For 107 bulk crystals with that warning, the HSE06 gaps were within 0.1 eV of VASP's. Its effect on the slabs is untested.", "warnings": ["LiCoO₂ is taken to have no magnetic order, and so has no spin here, whether or not r²SCAN would give it a moment.", "Nothing tests how far the two crystals would react in time, or whether this interface could be grown. Other faces, endings or oxygen contents can give very different values."], "substrate": {"formula": "BN", "space_group": "F-43m", "lattice_lengths_A": [3.611, 3.611, 3.611], "face": "(110)", "cells_in_the_ending": 1, "outer_planes_before_relaxing": "BN, BN at 1.3 Å, BN at 2.6 Å", "on_the_relaxed_bare_face": "each element's outermost atom lies at a depth of 0.0 Å for N and 0.2 Å for B", "hse06_gap_eV": 5.79, "r2scan_rvv10_gap_without_spin_orbit_coupling_eV": 4.96, "spin_orbit_coupling_included": false, "bare_ionisation_energy_eV": 7.95, "bare_electron_affinity_eV": 2.16}, "film": {"formula": "LiCoO2", "space_group": "R-3m", "lattice_lengths_A": [2.803, 2.803, 13.86], "face": "(10-14)", "cells_in_the_ending": 1, "outer_planes_before_relaxing": "LiCoO₂, LiCoO₂ at 2.1 Å", "on_the_relaxed_bare_face": "each element's outermost atom lies at a depth of 0.0 Å for O, 0.0 Å for Li and 0.1 Å for Co", "note": "The lattice lengths are the unstrained crystal's, and the bare levels the strained film's.", "hse06_gap_eV": 4.25, "r2scan_rvv10_gap_without_spin_orbit_coupling_eV": 1.92, "spin_orbit_coupling_included": false, "bare_ionisation_energy_eV": 6.38, "bare_electron_affinity_eV": 2.13}, "fit": "3 cells of LiCoO₂(10-14) on 5 of BN(110), with [3-2-1-1] along [1-11], in 46.1 Å² and 218 atoms; the film is strained by +1.7% and −4.5% in the plane and +1.4% along its normal", "values": {"valence_offset_eV": 0.15, "conduction_offset_eV": -1.39, "work_of_separation_J_per_m2": 1.11, "shortest_distance_across_A": 1.5, "interface_dipole_eV": -1.43, "alignment": "between types I and II, as the two valence edges are nearly level"}, "standard_errors": {}, "definitions": {"valence_offset_eV": "The film's valence edge less the substrate's.", "conduction_offset_eV": "The film's conduction edge less the substrate's.", "work_of_separation_J_per_m2": "The energy to part the interface into two relaxed slabs, with the film still strained.", "shortest_distance_across_A": "The shortest distance between an atom of the substrate and one of the film.", "interface_dipole_eV": "How far joining raises the film's levels against the substrate's, from where a common vacuum level puts them."}, "search": ["the learned potential PET-MAD, with D3's dispersion, relaxed 32 placings, and has a work of separation of 1.12 J/m² for this one", "BN ends, before relaxing and in one cell of its face, in BN, BN at 1.3 Å, BN at 2.6 Å", "LiCoO₂ ends, before relaxing and in one cell of its face, in LiCoO₂, LiCoO₂ at 2.1 Å"], "other_endings": [], "bonding": "shortest distance across 1.50 Å (O–B, the film's atom first); contacts within 1.17 times their covalent radii and 0.7 Å of both atoms' shortest: O–B 4.3 per nm² at 1.50–1.53 Å, Co–N 2.2 per nm² at 1.99 Å, Li–N 4.3 per nm² at 2.12–2.17 Å, Li–B 2.2 per nm² at 2.41 Å", "structure": {"cell_A": [[-5.106, 3.611, 0.0], [-2.553, -7.221, 0.0], [0.0, 0.0, 44.8]], "symbols": "B N B N B N B N B N B N B N B N B N B N B N B N B N B N B N B N B N B N B N B N B N B N B N B N B N B N B N B N B N B N B N B N B N B N B N B N B N B N B N B N B N B N B N B N B N B N B N B N B N B N B N B N B N B N B N O Li Co O O Li Co O O Li Co O O Li Co O O Li Co O O Li Co O O Li Co O O Li Co O O Li Co O O Li Co O O Li Co O O Li Co O O Li Co O O Li Co O O Li Co O O Li Co O O Li Co O O Li Co O O Li Co O O Li Co O O Li Co O O Li Co O O Li Co O O Li Co O O Li Co O O Li Co O O Li Co O", "substrate_atoms": 110, "positions_from_the_learned_potential_A": [[-5.11, -0.19, 7.04], [-3.83, -0.85, 6.82], [-3.83, -1.81, 8.04], [-5.11, -2.69, 8.06], [-5.11, -3.61, 9.38], [-3.83, -0.9, 9.37], [-3.83, -1.81, 10.64], [-5.11, -2.71, 10.64], [-5.11, -0.0, 11.91], [-3.83, -0.9, 11.91], [-3.83, -1.81, 13.19], [-5.11, -2.71, 13.19], [-5.11, -3.61, 14.47], [-3.83, -0.9, 14.47], [-3.83, -1.81, 15.74], [-5.11, -2.71, 15.74], [-5.12, -3.63, 16.97], [-3.83, -0.89, 17.0], [-3.84, -1.82, 18.25], [-5.11, -2.68, 18.24], [-5.08, -3.72, 19.28], [-3.89, -1.01, 19.53], [-5.11, 3.42, 7.04], [-6.38, -4.46, 6.82], [-3.83, 1.8, 8.04], [-5.11, 0.92, 8.06], [-5.11, -0.0, 9.38], [-3.83, 2.71, 9.37], [-3.83, 1.81, 10.64], [-5.11, 0.9, 10.64], [-5.11, 3.61, 11.91], [-3.83, 2.71, 11.91], [-3.83, 1.81, 13.19], [-5.11, 0.9, 13.19], [-5.11, -0.0, 14.47], [-3.83, 2.71, 14.47], [-3.83, 1.81, 15.74], [-5.11, 0.9, 15.74], [-5.1, 0.0, 16.99], [-3.83, 2.7, 17.04], [-3.8, 1.8, 18.38], [-5.08, 0.91, 18.34], [-5.13, -0.24, 19.3], [-6.33, -4.35, 19.57], [-2.55, -0.19, 7.04], [-1.28, -0.85, 6.82], [-1.28, -1.81, 8.04], [-2.55, -2.69, 8.06], [-2.55, -3.61, 9.38], [-1.28, -0.9, 9.37], [-1.28, -1.81, 10.64], [-2.55, -2.71, 10.64], [-2.55, -0.0, 11.91], [-1.28, -0.9, 11.91], [-1.28, -1.81, 13.19], [-2.55, -2.71, 13.19], [-2.55, -3.61, 14.47], [-1.28, -0.9, 14.47], [-1.28, -1.81, 15.74], [-2.55, -2.71, 15.74], [-2.55, -3.62, 16.97], [-1.27, -0.9, 17.04], [-1.25, -1.8, 18.34], [-2.55, -2.67, 18.27], [-2.57, -3.77, 19.24], [-1.24, -0.92, 19.57], [-5.11, -3.8, 7.04], [-3.83, -4.46, 6.82], [-3.83, -5.42, 8.04], [-2.55, 0.92, 8.06], [-2.55, -0.0, 9.38], [-3.83, -4.51, 9.37], [-3.83, -5.42, 10.64], [-2.55, 0.9, 10.64], [-5.11, -3.61, 11.91], [-3.83, -4.51, 11.91], [-3.83, -5.42, 13.19], [-2.55, 0.9, 13.19], [-2.55, -0.0, 14.47], [-3.83, -4.51, 14.47], [-3.83, -5.42, 15.74], [-2.55, 0.9, 15.74], [-2.55, 0.01, 17.05], [-3.84, -4.52, 17.0], [-3.85, -5.44, 18.3], [-2.56, 0.9, 18.39], [-2.6, -0.26, 19.76], [-3.83, -4.42, 19.5], [-2.55, -3.8, 7.04], [-6.38, -0.85, 6.82], [-6.38, -1.81, 8.04], [-2.55, -6.3, 8.06], [-5.11, 3.61, 9.38], [-6.38, -0.9, 9.37], [-6.38, -1.81, 10.64], [-2.55, -6.32, 10.64], [-2.55, -3.61, 11.91], [-6.38, -0.9, 11.91], [-6.38, -1.81, 13.19], [-2.55, -6.32, 13.19], [-5.11, 3.61, 14.47], [-6.38, -0.9, 14.47], [-6.38, -1.81, 15.74], [-2.55, -6.32, 15.74], [-0.0, -0.0, 17.02], [-6.38, -0.9, 16.99], [-6.41, -1.82, 18.27], [-2.57, -6.29, 18.3], [-2.57, -7.19, 19.6], [-6.42, -0.84, 19.48], [-2.01, -2.39, 37.97], [-5.11, 0.57, 37.98], [-1.26, -0.7, 37.84], [-3.1, -0.13, 37.8], [-1.33, -0.62, 36.01], [-1.85, -2.53, 35.93], [-3.15, -0.08, 35.87], [-2.43, -4.36, 35.75], [-3.19, -0.05, 33.95], [-1.2, -0.71, 33.84], [-5.03, 0.5, 33.84], [-1.76, -2.57, 33.74], [-5.1, 0.54, 31.93], [-3.1, -0.12, 31.83], [-1.83, -2.53, 31.83], [-3.67, -1.98, 31.73], [-1.9, -2.49, 29.91], [-5.01, 0.47, 29.81], [-1.18, -0.74, 29.81], [-3.02, -0.19, 29.71], [-1.25, -0.7, 27.9], [-1.81, -2.56, 27.8], [-3.09, -0.15, 27.79], [-4.93, 0.4, 27.69], [-3.13, -0.11, 25.88], [-1.12, -0.79, 25.82], [-4.97, 0.43, 25.77], [-1.7, -2.63, 25.64], [-5.01, 0.44, 23.87], [-2.93, -0.18, 23.76], [-1.74, -2.61, 23.7], [-3.53, -2.03, 23.54], [-1.8, -2.6, 21.79], [-4.89, 0.26, 21.87], [-0.99, -0.95, 21.55], [-2.7, -0.08, 21.25], [-4.56, -3.6, 37.97], [-2.56, -4.24, 37.98], [-3.81, -1.9, 37.84], [-5.66, -1.33, 37.8], [-3.88, -1.82, 36.01], [-4.4, -3.73, 35.93], [-5.71, -1.29, 35.87], [-2.43, 1.66, 35.75], [-5.74, -1.25, 33.95], [-3.75, -1.91, 33.84], [-2.48, -4.32, 33.84], [-4.31, -3.77, 33.74], [-2.54, -4.28, 31.93], [-5.66, -1.32, 31.83], [-4.38, -3.73, 31.83], [-6.22, -3.18, 31.73], [-4.45, -3.69, 29.91], [-2.46, -4.35, 29.81], [-3.74, -1.94, 29.81], [-5.57, -1.39, 29.71], [-3.8, -1.9, 27.9], [-4.36, -3.76, 27.8], [-5.64, -1.35, 27.79], [-2.38, -4.42, 27.69], [-5.69, -1.32, 25.88], [-3.68, -1.98, 25.82], [-2.42, -4.38, 25.77], [-4.26, -3.82, 25.68], [-2.48, -4.35, 23.87], [-5.59, -1.44, 23.69], [-4.29, -3.79, 23.76], [-6.16, -3.29, 23.52], [-4.25, -3.77, 21.92], [-2.05, -4.58, 21.45], [-3.63, -1.98, 21.66], [-5.42, -1.61, 21.77], [-4.56, 2.42, 37.97], [-2.56, 1.78, 37.98], [-6.37, -3.1, 37.84], [-3.1, -6.14, 37.8], [-6.43, -3.02, 36.01], [-4.4, 2.29, 35.93], [-3.15, -6.1, 35.87], [-4.98, 0.45, 35.75], [-3.19, -6.07, 33.95], [-6.3, -3.11, 33.84], [-2.48, 1.7, 33.84], [-4.31, 2.25, 33.74], [-2.54, 1.74, 31.93], [-3.1, -6.14, 31.83], [-4.38, 2.29, 31.83], [-1.11, -0.78, 31.73], [-4.45, 2.33, 29.91], [-2.46, 1.67, 29.81], [-6.29, -3.14, 29.81], [-3.02, -6.21, 29.71], [-6.36, -3.1, 27.9], [-4.36, 2.26, 27.8], [-3.09, -6.17, 27.79], [-2.38, 1.6, 27.69], [-3.14, -6.13, 25.88], [-6.22, -3.2, 25.84], [-2.42, 1.64, 25.78], [-4.26, 2.19, 25.68], [-2.45, 1.69, 23.89], [-3.01, -6.24, 23.85], [-4.29, 2.19, 23.73], [-1.01, -0.85, 23.5], [-4.33, 2.08, 21.89], [-4.52, -5.51, 21.24], [-6.05, -3.45, 21.6], [-2.68, -6.53, 20.97]], "relaxed_positions_A": [[-5.11, -0.19, 7.04], [-3.83, -0.85, 6.82], [-3.83, -1.81, 8.04], [-5.11, -2.69, 8.06], [-5.11, -3.61, 9.38], [-3.83, -0.9, 9.37], [-3.83, -1.81, 10.64], [-5.11, -2.71, 10.64], [-5.11, 0.0, 11.91], [-3.83, -0.9, 11.91], [-3.83, -1.81, 13.19], [-5.11, -2.71, 13.19], [-5.11, -3.61, 14.47], [-3.83, -0.9, 14.47], [-3.83, -1.81, 15.74], [-5.11, -2.71, 15.74], [-5.12, -3.63, 16.98], [-3.83, -0.9, 17.01], [-3.84, -1.82, 18.27], [-5.11, -2.68, 18.25], [-5.08, -3.73, 19.28], [-3.9, -1.01, 19.56], [-5.11, 3.42, 7.04], [-6.38, -4.46, 6.82], [-3.83, 1.8, 8.04], [-5.11, 0.92, 8.06], [-5.11, -0.0, 9.38], [-3.83, 2.71, 9.37], [-3.83, 1.81, 10.64], [-5.11, 0.9, 10.64], [-5.11, 3.61, 11.91], [-3.83, 2.71, 11.91], [-3.83, 1.81, 13.19], [-5.11, 0.9, 13.19], [-5.11, 0.0, 14.47], [-3.83, 2.71, 14.47], [-3.83, 1.81, 15.74], [-5.11, 0.9, 15.74], [-5.09, -0.0, 16.99], [-3.83, 2.7, 17.03], [-3.79, 1.79, 18.39], [-5.08, 0.9, 18.35], [-5.13, -0.24, 19.32], [-6.33, -4.36, 19.58], [-2.55, -0.19, 7.04], [-1.28, -0.85, 6.82], [-1.28, -1.81, 8.04], [-2.55, -2.69, 8.06], [-2.55, -3.61, 9.38], [-1.28, -0.9, 9.37], [-1.28, -1.81, 10.64], [-2.55, -2.71, 10.64], [-2.55, 0.0, 11.91], [-1.28, -0.9, 11.91], [-1.28, -1.81, 13.19], [-2.55, -2.71, 13.19], [-2.55, -3.61, 14.47], [-1.28, -0.9, 14.47], [-1.28, -1.81, 15.74], [-2.55, -2.71, 15.74], [-2.55, -3.62, 16.98], [-1.27, -0.91, 17.04], [-1.25, -1.81, 18.36], [-2.55, -2.68, 18.28], [-2.57, -3.77, 19.26], [-1.23, -0.91, 19.59], [-5.11, -3.8, 7.04], [-3.83, -4.46, 6.82], [-3.83, -5.42, 8.04], [-2.55, 0.92, 8.06], [-2.55, -0.0, 9.38], [-3.83, -4.51, 9.37], [-3.83, -5.42, 10.64], [-2.55, 0.9, 10.64], [-5.11, -3.61, 11.91], [-3.83, -4.51, 11.91], [-3.83, -5.42, 13.19], [-2.55, 0.9, 13.19], [-2.55, 0.0, 14.47], [-3.83, -4.51, 14.47], [-3.83, -5.42, 15.74], [-2.55, 0.9, 15.74], [-2.55, 0.0, 17.06], [-3.84, -4.52, 17.0], [-3.84, -5.45, 18.32], [-2.56, 0.89, 18.39], [-2.6, -0.26, 19.78], [-3.83, -4.43, 19.5], [-2.55, -3.8, 7.04], [-6.38, -0.85, 6.82], [-6.38, -1.81, 8.04], [-2.55, -6.3, 8.06], [-5.11, 3.61, 9.38], [-6.38, -0.9, 9.37], [-6.38, -1.81, 10.64], [-2.55, -6.32, 10.64], [-2.55, -3.61, 11.91], [-6.38, -0.9, 11.91], [-6.38, -1.81, 13.19], [-2.55, -6.32, 13.19], [-5.11, 3.61, 14.47], [-6.38, -0.9, 14.47], [-6.38, -1.81, 15.74], [-2.55, -6.32, 15.74], [-0.0, -0.01, 17.04], [-6.38, -0.9, 16.99], [-6.41, -1.82, 18.29], [-2.57, -6.3, 18.31], [-2.56, -7.2, 19.61], [-6.42, -0.84, 19.5], [-1.99, -2.39, 37.99], [-5.1, 0.58, 38.0], [-1.25, -0.69, 37.86], [-3.09, -0.12, 37.82], [-1.31, -0.61, 36.04], [-1.84, -2.52, 35.95], [-3.14, -0.08, 35.9], [-2.42, -4.36, 35.77], [-3.18, -0.05, 33.97], [-1.18, -0.7, 33.87], [-5.02, 0.5, 33.87], [-1.75, -2.56, 33.76], [-5.08, 0.54, 31.95], [-3.09, -0.11, 31.85], [-1.82, -2.52, 31.85], [-3.66, -1.98, 31.75], [-1.89, -2.48, 29.94], [-5.0, 0.47, 29.83], [-1.17, -0.73, 29.83], [-3.01, -0.19, 29.73], [-1.24, -0.69, 27.92], [-1.8, -2.55, 27.82], [-3.08, -0.15, 27.82], [-4.92, 0.4, 27.72], [-3.13, -0.1, 25.9], [-1.11, -0.78, 25.83], [-4.96, 0.45, 25.8], [-1.69, -2.61, 25.67], [-5.0, 0.47, 23.9], [-2.93, -0.16, 23.82], [-1.74, -2.59, 23.72], [-3.52, -2.01, 23.58], [-1.8, -2.59, 21.83], [-4.91, 0.3, 21.94], [-0.98, -0.94, 21.56], [-2.69, -0.07, 21.27], [-4.55, -3.59, 37.99], [-2.54, -4.24, 38.0], [-3.8, -1.9, 37.86], [-5.64, -1.32, 37.82], [-3.87, -1.82, 36.04], [-4.39, -3.73, 35.95], [-5.69, -1.28, 35.9], [-2.42, 1.66, 35.77], [-5.73, -1.25, 33.97], [-3.74, -1.91, 33.87], [-2.46, -4.31, 33.87], [-4.3, -3.77, 33.76], [-2.53, -4.27, 31.95], [-5.64, -1.32, 31.85], [-4.37, -3.73, 31.85], [-6.21, -3.18, 31.75], [-4.44, -3.69, 29.94], [-2.45, -4.34, 29.83], [-3.72, -1.94, 29.83], [-5.56, -1.39, 29.73], [-3.79, -1.9, 27.92], [-4.35, -3.76, 27.82], [-5.63, -1.35, 27.82], [-2.36, -4.41, 27.72], [-5.68, -1.31, 25.9], [-3.67, -1.96, 25.83], [-2.41, -4.36, 25.8], [-4.25, -3.81, 25.71], [-2.47, -4.33, 23.9], [-5.59, -1.41, 23.75], [-4.28, -3.76, 23.79], [-6.15, -3.26, 23.57], [-4.25, -3.74, 21.96], [-2.05, -4.58, 21.48], [-3.63, -1.96, 21.67], [-5.42, -1.57, 21.82], [-4.55, 2.42, 37.99], [-2.54, 1.78, 38.0], [-6.35, -3.1, 37.86], [-3.09, -6.14, 37.82], [-6.42, -3.02, 36.04], [-4.39, 2.29, 35.95], [-3.14, -6.1, 35.9], [-4.97, 0.46, 35.77], [-3.18, -6.06, 33.97], [-6.29, -3.11, 33.87], [-2.46, 1.7, 33.87], [-4.3, 2.25, 33.76], [-2.53, 1.75, 31.95], [-3.09, -6.13, 31.85], [-4.37, 2.29, 31.85], [-1.1, -0.77, 31.75], [-4.44, 2.33, 29.94], [-2.45, 1.68, 29.83], [-6.28, -3.14, 29.83], [-3.01, -6.2, 29.73], [-6.35, -3.1, 27.92], [-4.35, 2.26, 27.82], [-3.08, -6.16, 27.82], [-2.36, 1.6, 27.72], [-3.13, -6.12, 25.91], [-6.22, -3.18, 25.86], [-2.41, 1.66, 25.81], [-4.25, 2.2, 25.71], [-2.44, 1.71, 23.92], [-3.02, -6.22, 23.89], [-4.29, 2.22, 23.76], [-1.01, -0.82, 23.54], [-4.3, 2.11, 21.92], [-4.57, -5.48, 21.25], [-6.06, -3.4, 21.68], [-2.68, -6.53, 20.99]], "largest_force_eV_per_A": 0.075}, "run_times": ["structure search with the learned potential PET-MAD and D3 (218 atoms): 642 s on 16 vCPUs (Intel Xeon).", "r²SCAN+rVV10 potentials and edges of a bulk crystal in our DFT code, 2 runs (2 to 4 atoms): 5 to 6 s each on 16 vCPUs (AMD EPYC).", "HSE06 band edges of a bulk crystal in our DFT code, 2 runs (2 to 4 atoms): 6 s each on 16 vCPUs (AMD EPYC).", "r²SCAN+rVV10 relaxation of a slab in our DFT code, 4 runs (108 to 218 atoms): 132 to 1,835 s each on 16 vCPUs (Intel Xeon).", "r²SCAN+rVV10 single point of a slab in our DFT code, 3 runs (108 to 218 atoms): 65 to 208 s each on 16 vCPUs (Intel Xeon)."]}